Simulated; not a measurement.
{"material": "Fm-3m Rh₂P(100) on F-43m ZnTe(100)", "family": "metals on semiconductors and insulators", "design": {"substrate": "ZnTe", "film": "Rh2P", "fit": 1}, "method": "One abrupt interface between two stoichiometric slabs in vacuum, at 0 K, with the film strained to the substrate. Indices are on the axes of each space group's standard setting. Each crystal was relaxed beforehand in r²SCAN+rVV10 in VASP. The learned potential PET-MAD ranked its faces and endings, and with D3 chose the arrangement, and but for magnetic metals and some other magnets set the film's thinning and inner displacements and each slab's far face, which DFT holds as they are. r²SCAN+rVV10 in our DFT code (PAW, 480 eV, dipole correction) relaxed up to 6 Å on each side of the interface, and the same atoms of each slab alone, for up to three pairs of endings. The values are those of the pair with the highest work of separation less the cost of its two cuts, which is the potential's less what the bare slabs gain in DFT. Band edges are those of the unstrained bulk crystals in HSE06, plus any spin–orbit shift from r²SCAN in VASP, lined up by the atoms' potentials in each slab's middle, and followed to the interface along any field there.", "check_against_measurements": {"summary": "The barriers were compared with published measurements on 249 pairs, whatever face was measured and with a pair's two barriers related by its measured gap, and were 0.45 eV off for electrons and 0.53 for holes (root mean square), with the largest misses on wide gaps. Their differences between two substrates under one metal beat predicting none, though for electrons only narrowly without the gaps of over 5 eV, but those between two metals on one substrate didn't: they were 0.44 eV off against 0.38, though 70% of those measured at 0.2 eV or more had the right sign. The works were compared with those of 62 pairs, mostly from liquid drops on ceramics or glass and then raised by 28% (the median by which the solid metals' calculated surface energies exceed their liquids' measured surface tensions), and were 0.76 J/m² too high on average, most of all on nitrides, SiC and diamond, and their differences were worse than predicting none (1.04 against 0.54 J/m²). The dipole is unchecked. Where two metals' barriers were calculated to differ by 0.65 eV or more, the measured difference was typically a third of that, so a ranking of metals is the calculation's, and may not hold in real contacts. The 25 electron barriers that were calculated at 0.6 eV or less, with 1.5 eV or more for holes, were 0.5 eV too low on average. About a fifth of the library was added after this comparison: most of its magnets, ordered alloys and semimetals, every crystal of over 24 atoms, and those with Pr, Nd or a noble gas. Eleven electron barriers with those metals, seven of them Cr's, were then 0.77 eV off, or 0.43 without Cr on BN, which was 2.2 eV too low. Three more were stopped unfinished.", "properties": {"electron barrier": {"bar": "missed, with an error in a change of substrate of 0.63 eV, against a bar of 0.40 and 1.31 for predicting no change", "least_change_taken_as_resolved": "0.65 eV"}, "hole barrier": {"bar": "missed, with an error in a change of substrate of 0.80 eV, against a bar of 0.40 and 1.71 for predicting no change", "least_change_taken_as_resolved": "0.8 eV"}}, "failed": {"a barrier's change between two metals on one substrate": "an error of 0.44 eV, against a bar of 0.40 and 0.38 for predicting no change", "work of separation": "an error in a change of 1.04 J/m², against a bar of 0.45 and 0.54 for predicting no change"}}, "known_limit": "Against measurements of liquid metals on crystals with a gap, this method's works of separation did worse than predicting no change. They are those of ideal, clean faces, and can be many times the measured ones, above all on diamond, SiC and nitrides. Our DFT code often warns that a k-mesh, which is shifted off Γ, lacks the crystal's symmetry. For 107 bulk crystals with that warning, the HSE06 gaps were within 0.1 eV of VASP's. Its effect on the slabs is untested.", "warnings": ["Nothing tests how far the two crystals would react in time, or whether this interface could be grown. Other faces, endings or oxygen contents can give very different values."], "caution": "Some of these results are doubtful; see the notes after them.", "substrate": {"formula": "ZnTe", "space_group": "F-43m", "lattice_lengths_A": [6.085, 6.085, 6.085], "face": "(100)", "cells_in_the_ending": 2, "outer_planes_before_relaxing": "Te, Zn₂ at 1.5 Å", "on_the_relaxed_bare_face": "each element's outermost atom lies at a depth of 0.0 Å for Te and 1.9 Å for Zn", "hse06_gap_eV": 2.03, "r2scan_rvv10_gap_without_spin_orbit_coupling_eV": 1.83, "spin_orbit_coupling_included": true, "bare_ionisation_energy_eV": 6.17, "bare_electron_affinity_eV": 4.14}, "film": {"formula": "Rh2P", "space_group": "Fm-3m", "lattice_lengths_A": [5.498, 5.498, 5.498], "face": "(100)", "cells_in_the_ending": 1, "outer_planes_before_relaxing": "Rh₂, P at 1.4 Å, Rh₂ at 2.7 Å", "on_the_relaxed_bare_face": "each element's outermost atom lies at a depth of 0.0 Å for Rh and 1.3 Å for P", "note": "The lattice lengths are the unstrained crystal's, and the bare levels the strained film's.", "bare_work_function_eV": 4.69}, "fit": "5 cells of Rh₂P(100) on 4 of ZnTe(100), with [031] along [01-1], in 74.1 Å² and 123 atoms; the film is strained by −1.0% and −1.0% in the plane and +0.5% along its normal", "values": {"electron_barrier_eV": 1.83, "hole_barrier_eV": 0.2, "work_of_separation_J_per_m2": 2.34, "shortest_distance_across_A": 2.48, "interface_dipole_eV": -1.28}, "standard_errors": {}, "definitions": {"electron_barrier_eV": "The substrate's conduction edge less the Fermi level.", "hole_barrier_eV": "The Fermi level less the substrate's valence edge.", "work_of_separation_J_per_m2": "The energy to part the interface into two relaxed slabs, with the film still strained.", "shortest_distance_across_A": "The shortest distance between an atom of the substrate and one of the film.", "interface_dipole_eV": "How far joining raises the film's levels against the substrate's, from where a common vacuum level puts them."}, "search": ["the learned potential PET-MAD, with D3's dispersion, relaxed 32 placings of 4 pairs of endings, and has a work of separation of 2.57 J/m² for this one", "ZnTe(100) is made neutral by a partly filled outer plane, and ends, before relaxing and in 2 cells of its face, in Te, Zn₂ at 1.5 Å", "Rh₂P ends, before relaxing and in one cell of its face, in Rh₂, P at 1.4 Å, Rh₂ at 2.7 Å"], "other_endings": ["in the same DFT with ZnTe ending in Zn, Te₂ at 1.5 Å, which ranks 0.09 J/m² behind: electron barrier 1.01 eV, hole barrier 1.03 eV, dipole +0.56 eV and work of separation 2.03 J/m², with a bare ionisation energy of 5.16 eV for ZnTe and Rh–Zn nearest across (its joined cell's furthest atom, of Zn, moved 1.34 Å; less sure, for a rearranged joined cell and a rearranged bare slab)"], "bonding": "shortest distance across 2.48 Å (Rh–Zn, the film's atom first); contacts within 1.17 times their covalent radii and 0.7 Å of both atoms' shortest: Rh–Zn 18.9 per nm² at 2.48–2.96 Å, Rh–Te 10.8 per nm² at 2.54–2.74 Å", "structure": {"cell_A": [[0.0, 8.606, 0.0], [-8.606, 0.0, 0.0], [0.0, 0.0, 44.8]], "symbols": "Te Zn Zn Te Te Zn Zn Te Te Zn Zn Te Te Zn Zn Te Te Zn Zn Te Te Zn Zn Te Te Zn Zn Te Te Zn Zn Te Te Zn Zn Te Te Zn Zn Te Te Zn Zn Te Te Zn Zn Te P Rh Rh P Rh Rh P Rh Rh P Rh Rh P Rh Rh P Rh Rh P Rh Rh P Rh Rh P Rh Rh P Rh Rh P Rh Rh P Rh Rh P Rh Rh P Rh Rh P Rh Rh P Rh Rh P Rh Rh P Rh Rh P Rh Rh P Rh Rh P Rh Rh P Rh Rh P Rh Rh P Rh Rh P Rh Rh", "substrate_atoms": 48, "positions_from_the_learned_potential_A": [[-8.6, 6.44, 6.65], [-1.57, 6.46, 8.57], [-2.73, 2.16, 8.58], [-2.15, 4.31, 9.97], [-6.45, 4.31, 9.97], [-4.3, 4.32, 11.51], [-8.6, 4.28, 11.51], [0.0, 6.45, 13.02], [0.0, 2.15, 13.02], [-2.15, 6.45, 14.54], [-2.15, 2.15, 14.54], [-2.15, 4.3, 16.06], [-6.45, 4.3, 16.06], [-4.3, 4.3, 17.58], [0.0, 4.3, 17.58], [0.0, 6.45, 19.1], [0.0, 2.15, 19.1], [-2.16, 6.46, 20.65], [-2.14, 2.15, 20.65], [-2.06, 4.29, 22.15], [-6.27, 4.29, 22.12], [-0.76, 8.06, 24.11], [-7.77, 5.03, 24.19], [-0.13, 2.29, 24.0], [-4.3, 2.14, 6.65], [-5.87, 2.16, 8.57], [-7.03, 6.46, 8.58], [-6.46, 0.01, 9.97], [-2.15, 0.0, 9.97], [-0.0, 0.02, 11.51], [-4.3, 8.58, 11.51], [-4.3, 2.15, 13.02], [-4.3, 6.45, 13.02], [-6.45, 2.15, 14.54], [-6.45, 6.45, 14.54], [-6.45, 0.0, 16.06], [-2.15, 0.0, 16.06], [0.0, 0.0, 17.58], [-4.3, 0.0, 17.58], [-4.3, 2.15, 19.1], [-4.3, 6.45, 19.1], [-6.48, 2.09, 20.62], [-6.41, 6.46, 20.63], [-6.77, 8.6, 22.14], [-2.41, 8.58, 22.13], [-4.08, 3.5, 23.71], [-5.76, 1.3, 24.2], [-4.29, 6.62, 24.27], [-1.69, 5.69, 38.15], [-2.55, 7.42, 36.92], [-8.57, 6.56, 36.92], [-4.27, 6.55, 35.53], [-3.41, 4.83, 34.16], [-2.55, 7.41, 34.16], [-1.69, 5.7, 32.79], [-2.55, 7.42, 31.41], [-3.41, 4.83, 31.41], [-4.27, 6.55, 30.03], [-3.41, 4.84, 28.66], [-0.83, 3.98, 28.67], [-1.7, 5.71, 27.24], [-2.52, 7.45, 25.94], [-3.39, 4.82, 25.91], [-6.85, 7.41, 38.15], [-7.72, 0.53, 36.92], [-5.13, 8.28, 36.92], [-0.83, 8.28, 35.53], [-8.58, 6.55, 34.16], [-7.71, 0.53, 34.16], [-6.85, 7.42, 32.79], [-7.71, 0.53, 31.41], [-8.57, 6.56, 31.41], [-0.83, 8.28, 30.03], [-8.58, 6.56, 28.69], [-5.99, 5.69, 28.68], [-6.87, 7.4, 27.26], [-7.72, 0.54, 25.89], [-8.58, 6.57, 25.96], [-8.57, 2.25, 38.15], [-0.83, 3.97, 36.92], [-6.85, 3.11, 36.92], [-2.55, 3.11, 35.53], [-1.69, 1.39, 34.16], [-0.83, 3.97, 34.16], [-8.57, 2.25, 32.79], [-0.83, 3.97, 31.41], [-1.69, 1.39, 31.41], [-2.55, 3.12, 30.03], [-1.69, 1.39, 28.67], [-7.71, 0.53, 28.66], [-8.57, 2.25, 27.27], [-0.82, 3.98, 25.94], [-1.68, 1.42, 25.94], [-5.13, 3.97, 38.15], [-5.99, 5.69, 36.92], [-3.41, 4.83, 36.92], [-7.72, 4.83, 35.53], [-6.85, 3.11, 34.16], [-5.99, 5.69, 34.16], [-5.13, 3.97, 32.79], [-5.99, 5.7, 31.41], [-6.85, 3.11, 31.41], [-7.71, 4.83, 30.03], [-6.84, 3.12, 28.64], [-4.27, 2.25, 28.67], [-5.12, 3.96, 27.22], [-6.02, 5.68, 25.95], [-6.87, 3.08, 25.87], [-3.41, 0.53, 38.15], [-4.27, 2.25, 36.92], [-1.69, 1.39, 36.92], [-5.99, 1.39, 35.53], [-5.13, 8.28, 34.16], [-4.27, 2.25, 34.16], [-3.41, 0.53, 32.79], [-4.27, 2.25, 31.41], [-5.13, 8.28, 31.41], [-5.99, 1.4, 30.03], [-5.13, 8.28, 28.7], [-2.55, 7.42, 28.68], [-3.42, 0.55, 27.26], [-4.25, 2.28, 25.92], [-5.14, 8.28, 26.0]], "relaxed_positions_A": [[-8.6, 6.44, 6.65], [-1.57, 6.46, 8.57], [-2.73, 2.16, 8.58], [-2.15, 4.31, 9.97], [-6.45, 4.31, 9.97], [-4.3, 4.32, 11.51], [-8.6, 4.28, 11.51], [0.0, 6.45, 13.02], [0.0, 2.15, 13.02], [-2.15, 6.45, 14.54], [-2.15, 2.15, 14.54], [-2.15, 4.3, 16.06], [-6.45, 4.3, 16.06], [-4.3, 4.3, 17.58], [0.0, 4.3, 17.58], [0.0, 6.45, 19.1], [0.0, 2.15, 19.1], [-2.17, 6.45, 20.65], [-2.13, 2.14, 20.66], [-2.07, 4.29, 22.18], [-6.3, 4.31, 22.11], [-0.65, 8.0, 24.05], [-7.8, 5.05, 24.17], [-0.09, 2.27, 24.04], [-4.3, 2.14, 6.65], [-5.87, 2.16, 8.57], [-7.03, 6.46, 8.58], [-6.46, 0.01, 9.97], [-2.15, 0.0, 9.97], [-0.0, 0.02, 11.51], [-4.3, 8.58, 11.51], [-4.3, 2.15, 13.02], [-4.3, 6.45, 13.02], [-6.45, 2.15, 14.54], [-6.45, 6.45, 14.54], [-6.45, 0.0, 16.06], [-2.15, 0.0, 16.06], [0.0, 0.0, 17.58], [-4.3, 0.0, 17.58], [-4.3, 2.15, 19.1], [-4.3, 6.45, 19.1], [-6.48, 2.09, 20.62], [-6.41, 6.47, 20.61], [-6.75, 8.59, 22.16], [-2.4, 8.56, 22.16], [-4.13, 3.51, 23.71], [-5.74, 1.29, 24.22], [-4.27, 6.62, 24.28], [-1.68, 5.71, 38.17], [-2.54, 7.43, 36.93], [-8.56, 6.57, 36.93], [-4.26, 6.57, 35.55], [-3.4, 4.85, 34.17], [-2.54, 7.43, 34.17], [-1.68, 5.71, 32.81], [-2.54, 7.43, 31.43], [-3.4, 4.85, 31.43], [-4.26, 6.57, 30.05], [-3.39, 4.85, 28.66], [-0.81, 4.0, 28.68], [-1.69, 5.72, 27.26], [-2.47, 7.45, 25.92], [-3.38, 4.81, 25.91], [-6.84, 7.43, 38.17], [-7.7, 0.55, 36.93], [-5.12, 8.29, 36.93], [-0.82, 8.29, 35.55], [-8.56, 6.57, 34.17], [-7.7, 0.55, 34.17], [-6.84, 7.43, 32.81], [-7.7, 0.55, 31.43], [-8.56, 6.57, 31.43], [-0.82, 8.3, 30.05], [-8.57, 6.57, 28.71], [-5.98, 5.71, 28.68], [-6.85, 7.42, 27.28], [-7.7, 0.52, 25.9], [-8.56, 6.56, 25.99], [-8.56, 2.27, 38.17], [-0.82, 3.99, 36.93], [-6.84, 3.13, 36.93], [-2.54, 3.13, 35.55], [-1.68, 1.41, 34.17], [-0.82, 3.99, 34.17], [-8.56, 2.27, 32.81], [-0.81, 3.99, 31.43], [-1.68, 1.41, 31.43], [-2.53, 3.13, 30.05], [-1.68, 1.41, 28.68], [-7.7, 0.54, 28.66], [-8.55, 2.26, 27.26], [-0.83, 3.99, 25.95], [-1.69, 1.4, 25.96], [-5.12, 3.99, 38.17], [-5.98, 5.71, 36.93], [-3.4, 4.85, 36.93], [-7.7, 4.85, 35.55], [-6.84, 3.13, 34.17], [-5.98, 5.71, 34.17], [-5.12, 3.99, 32.81], [-5.98, 5.71, 31.43], [-6.84, 3.13, 31.43], [-7.7, 4.84, 30.05], [-6.83, 3.13, 28.65], [-4.25, 2.26, 28.69], [-5.11, 3.97, 27.24], [-6.01, 5.68, 25.95], [-6.85, 3.1, 25.87], [-3.4, 0.55, 38.17], [-4.26, 2.27, 36.93], [-1.68, 1.41, 36.93], [-5.98, 1.41, 35.55], [-5.12, 8.29, 34.17], [-4.26, 2.27, 34.17], [-3.4, 0.55, 32.81], [-4.26, 2.27, 31.43], [-5.12, 8.29, 31.43], [-5.98, 1.41, 30.05], [-5.13, 8.29, 28.71], [-2.54, 7.44, 28.67], [-3.4, 0.54, 27.28], [-4.25, 2.27, 25.95], [-5.11, 8.27, 26.02]], "largest_force_eV_per_A": 0.031}, "notes_on_the_results": {"warnings": ["The slab of ZnTe carries a field, by which its levels are put 0.15 eV higher at the interface than in its middle. The values are less sure for that.", "ZnTe's bare levels, and so the dipole, are those of its partly filled plane, and may be far from a real surface's. So may the line-up, where the crystals hardly bond.", "The joined cell has rearranged, moving an atom of Zn in ZnTe by 2.0 Å, and another search could end elsewhere.", "The crystals have begun to react or mix, and the values include that. These atoms have lost at least half of their shortest bonds to their own crystal, and are bonded to the other: 1 Te of ZnTe (from Zn to Rh)."]}, "run_times": ["structure search with the learned potential PET-MAD and D3 (123 atoms): 274 s on 16 vCPUs (AMD EPYC).", "r²SCAN+rVV10 potentials and edges of a bulk crystal in our DFT code (2 atoms): 4 s on 16 vCPUs (AMD EPYC).", "HSE06 band edges of a bulk crystal in our DFT code (2 atoms): 26 s on 16 vCPUs (Intel Xeon).", "r²SCAN+rVV10 relaxation of a slab in our DFT code, 5 runs (48 to 123 atoms): 31 to 479 s each on 16 vCPUs (AMD EPYC, Intel Xeon).", "r²SCAN+rVV10 single point of a slab in our DFT code, 5 runs (48 to 123 atoms): 49 to 387 s each on 16 vCPUs (AMD EPYC, Intel Xeon)."]}